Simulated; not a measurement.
{"film": "amorphous In–Ga–Zn oxide (In:Ga:Zn = 4:1:1)", "defect": "an oxygen vacancy", "series": "Oxygen vacancies in amorphous In–Ga–Zn oxide (In:Ga:Zn = 4:1:1), from site to site", "method": "Plane-wave PAW DFT in our DFT code, at the one k-point (¼, ¼, ¼) and at the film's own fixed lattice. r²SCAN found the structures, with the middle of a smooth cutoff at 330 eV in the searches and then at 540 eV. HSE06, DD-PBE0 and HISS are single points at those structures, at 510 eV. DD-PBE0 has 1/ε∞ = 0.257 of exact exchange, by the film's calculated ε∞, and HISS is a double range-separated hybrid. An even number of electrons was relaxed without spin, and then tested for a lower magnetic state in r²SCAN, but in the hybrids only at saddles with a narrow gap. \"HSE06, relaxed\" is no single point, but has each structure converged again in HSE06. At each charge DFT relaxed starting structures about the site, and for a full shell that stayed there a learned potential proposed more. The lowest form at the site was taken, which needn't be the lowest in the cell. Where hops were searched, it then settled, step by step, into any lower minimum that it reaches with its electrons kept, either over less than 0.2 eV or, if that minimum is no hop away, by a way no higher than its lowest hop. Values are for the settled form unless they say otherwise. A vacancy lies at that O site of the perfect film which is left over when all O are matched to those by the least movement, so it can move while trapped electrons stay on some of the same metals. An ionised one often settles at another site, and its main level then includes that move. Annealing, which wasn't done, would let an ionised one find lower sites and the glass close up further about it, and so raise its levels. A hop moves an O or H by over 1.5 Å to another site, or changes what an H is bonded to. It keeps any trapped electrons at every minimum and saddle on its way, and in r²SCAN has a barrier back of at least 0.15 eV. Its barrier is r²SCAN's highest saddle over the start, with no zero-point energy or correction for images. Where it has several, those within 0.1 eV of that one were tested too, and some lower ones, as where its prefactor is large. Its rate adds the waiting time over any of them that lengthens the wait by a quarter or more in some method. An untested one may still be the slowest. A rate is along that one way, and counts no time in any minimum but the start. A hop's end may fall further. A single hop may be undone, so these aren't the activation energies of diffusion. Climbing-image nudged elastic bands (NEBs) ran towards the likeliest neighbouring minima. A saddle was sought at each hump, and any that converged was relaxed down both sides, until saddles, or NEBs with no hump, joined the two ends, or a few rounds had run. The lowest hops found are given, with each sort of end in turn. Rates are from harmonic transition-state theory with quantum modes and no thermal expansion, times Skodje and Truhlar's tunnelling factor for a parabolic barrier. A prefactor is one saddle's rate divided by exp(−barrier/kT), so it includes the zero-point energy, which the barrier leaves out. Every method's rate has r²SCAN's prefactor, in which any other mode within 15 cm⁻¹ of zero counts as 15. The modes are the whole cell's, at the lower cutoff. Structures and charges are r²SCAN's. In, Ga and Zn count as bonded to O within 2.65, 2.35 and 2.5 Å, and to H within 2.45, 2.2 and 2.25. A bond to O is broken or made if it passes that by 0.15 Å on both sides. Coordinates are in Å from the O, the vacant site, the H or the middle of two H.", "film's_making": "The film is modelled by 7 cubic, periodic and stoichiometric cells of 174 atoms, with no surface and no hydrogen of their own. A learned potential cooled each from a melt, at 10 K/ps from 1,900 to 700 K, at no pressure. 1 more of this film's cells was dropped for beginning to crystallise. r²SCAN relaxed the cells to zero pressure, though a cube keeps a shear stress of about 1 GPa, and aged them: it put a vacancy (neutral, and +2) or a proton at each O, or a hydride beside each metal atom, relaxed, undid that and relaxed again, and kept any form that was over 0.04 eV lower with no O–O or metal–metal bond. A wider search can still find lower ones. A sputtered or ALD film isn't made so, and its structure may differ.", "known_errors": "At 34 sites r²SCAN's search was repeated with twice the effort and another seed. Of their 50 lowest barriers, 37 stayed within 0.05 eV. The rest moved by a median of 24%, and three several-fold, mostly as the defect began in another form. At the full cutoff and with opposite finite differences, 12 hops' r²SCAN prefactors moved by 0.08 of a decade (root mean square; 20%), but the harmonic approximation itself wasn't tested. Converged again in cells eight times as large, in r²SCAN at the lower cutoff, 61 barriers moved by 0.10 eV (root mean square; 12% of their mean), and most where the defect rearranges the film widely. Nine more had saddles whose filled level lay over r²SCAN's conduction edge or within 0.3 eV of it, and at least four of those ionised. Even with their electrons kept at the defect, the nine fell by 25% on average (17% in HSE06 at those structures), and two by over 75%. At the same structures, 31 r²SCAN barriers differed in VASP by 0.05 eV (root mean square; 6%). Against the RPA at the same structures, 36 barriers of defects with H were on average 12% lower in r²SCAN, and 7 to 8% in HSE06 and DD-PBE0, while HISS's scattered by 12%. For 24 of bare vacancies, the root mean square difference was 5% in HSE06 and DD-PBE0, 10% in r²SCAN and 14% in HISS. ", "lab_check": "We found no measured barrier or rate that is known to be this defect's, so these values are unchecked. Models of films' anneals and transistors' drift that were built on like calculations have missed their tests against measurements.", "cell": {"atoms": "In48 Ga12 Zn12 O102", "side_Å": 13.05, "film's_density_g/cm³": 6.37}, "site": "cell 4, site 133 (In3Zn), an O that was chosen at random, apart from its cell's others", "charges": [{"charge": "+2", "start": {"vacant_O_site_in_the_perfect_film,_which_isn't_the_chosen_one": {"its_metals_(and_how_many_O_each_has)": "In at 2.11 Å (6 O), In at 2.15 Å (6 O), Zn at 2.28 Å (5 O), In at 2.42 Å (6 O)", "Bader_charge_e": -1.31, "electron's_potential_energy_over_the_mean_at_O_eV": 0.3}}, "search": "18 relaxations at neighbouring places, 34 NEBs and 33 saddles", "hops": [{"hop": "the vacancy moves", "saddles_on_the_way": 1, "at_the_highest": "a rearrangement on the way", "film's_change": {"furthest_move": "O by 2.71 Å", "move_over_0.5_Å": "5 O", "bonds_broken": "2 In–O, 1 Ga–O and 2 Zn–O", "bonds_made": "5 In–O and 1 Zn–O"}, "saddle": {"its_unstable_mode_moves_most": "O", "moving_O's_metals": "Zn at 1.93 Å (4 O), In at 2.24 Å (6 O), In at 2.28 Å (5 O), In at 2.62 Å (6 O)", "atoms_within_3.5_Å_of_the_moving_O_xyz": "O 0.00 0.00 0.00; Zn 0.02 -0.89 1.71; In 0.32 -0.81 -2.07; In -1.78 1.22 0.73; In 2.53 0.40 0.52; O 1.34 0.68 2.24; O 2.35 -1.18 -1.31; O -2.89 -0.56 0.10; O -0.62 -2.78 1.16; In -1.91 -2.41 -0.45; O -1.37 2.73 -0.68; O -1.44 0.07 -2.81; O -0.46 -2.74 -1.86; O 1.62 0.76 -2.90; O -0.86 2.78 1.90", "imaginary_wavenumber_cm⁻¹": 49}, "end": {"metals_about_the_emptied_site": "In3Ga"}, "end_over_the_start_eV": {"r²SCAN": -0.45, "HSE06": -0.34, "DD-PBE0": -0.33, "HISS": -0.26}, "barrier_eV": {"r²SCAN": 0.28, "HSE06": 0.46, "DD-PBE0": 0.47, "HISS": 0.65, "HSE06, relaxed": 0.46}, "barrier's_range_across_methods": {"eV": 0.36, "percent_of_their_mean": 79}, "zero-point_change_eV": -0.06, "rates": {"100 °C": {"prefactor_THz": 51.0, "log10_of_the_rate_per_second": {"r²SCAN": 9.9, "HSE06": 7.5, "DD-PBE0": 7.4, "HISS": 5.0, "HSE06, relaxed": 7.5}, "range_in_decades": 4.9}, "250 °C": {"prefactor_THz": 40.0, "log10_of_the_rate_per_second": {"r²SCAN": 10.9, "HSE06": 9.2, "DD-PBE0": 9.1, "HISS": 7.4, "HSE06, relaxed": 9.2}, "range_in_decades": 3.5}, "400 °C": {"prefactor_THz": 36.0, "log10_of_the_rate_per_second": {"r²SCAN": 11.5, "HSE06": 10.1, "DD-PBE0": 10.1, "HISS": 8.7, "HSE06, relaxed": 10.1}, "range_in_decades": 2.7}}, "notes": ["At the end, relaxing in HSE06 led to another structure, with a move of 0.6 Å, so that has no value."]}, {"hop": "the vacancy moves", "saddles_on_the_way": 4, "at_the_highest": "a rearrangement on the way", "film's_change": {"furthest_move": "O by 2.43 Å", "move_over_0.5_Å": "5 O, 3 In and 1 Zn", "bonds_broken": "6 In–O and 2 Zn–O", "bonds_made": "8 In–O and 1 Zn–O"}, "saddle": {"its_unstable_mode_moves_most": "O", "moving_O's_metals": "In at 2.10 Å (5 O), Zn at 2.19 Å (4 O), In at 2.55 Å (6 O)", "atoms_within_3.5_Å_of_the_moving_O_xyz": "O 0.00 0.00 0.00; In -1.00 -1.82 0.32; Zn -1.97 0.94 -0.20; In 0.26 2.38 -0.87; In 0.15 1.41 2.25; In 1.63 -0.37 -2.09; O -1.08 2.46 0.87; O 1.68 2.24 0.80; O -2.84 -0.73 -0.21; O 0.22 -2.26 2.08; O -1.68 2.02 -1.75; O 2.01 1.71 -1.80; Zn 3.19 1.25 -0.08; O 0.03 0.09 -3.46", "imaginary_wavenumber_cm⁻¹": 119}, "end": {"metals_about_the_emptied_site": "In3Zn"}, "end_over_the_start_eV": {"r²SCAN": 0.18, "HSE06": 0.45, "DD-PBE0": 0.46, "HISS": 0.74, "HSE06, relaxed": 0.44}, "barrier_eV": {"r²SCAN": 0.4, "HSE06": 0.53, "DD-PBE0": 0.54, "HISS": 0.76, "HSE06, relaxed": 0.52}, "barrier's_range_across_methods": {"eV": 0.37, "percent_of_their_mean": 66}, "zero-point_change_eV": -0.07, "other_saddles_that_slow_it": [{"over_r²SCAN's_highest_eV": {"r²SCAN": -0.01, "HSE06": 0.07, "DD-PBE0": 0.08, "HISS": 0.15}, "imaginary_wavenumber_cm⁻¹": 65, "zero-point_change_eV": -0.11, "prefactor_THz": {"100 °C": 1000.0, "250 °C": 710.0, "400 °C": 600.0}}, {"over_r²SCAN's_highest_eV": {"r²SCAN": -0.08, "HSE06": 0.05, "DD-PBE0": 0.05, "HISS": 0.12}, "imaginary_wavenumber_cm⁻¹": 58, "zero-point_change_eV": -0.11, "prefactor_THz": {"100 °C": 1400.0, "250 °C": 940.0, "400 °C": 780.0}}, {"over_r²SCAN's_highest_eV": {"r²SCAN": -0.21, "HSE06": -0.37, "DD-PBE0": -0.38, "HISS": -0.61}, "imaginary_wavenumber_cm⁻¹": 106, "zero-point_change_eV": 0.0, "prefactor_THz": {"100 °C": 3.9, "250 °C": 4.1, "400 °C": 4.1}}], "rates": {"100 °C": {"prefactor_THz": 160.0, "log10_of_the_rate_per_second": {"r²SCAN": 8.8, "HSE06": 6.6, "DD-PBE0": 6.3, "HISS": 2.6, "HSE06, relaxed": 6.7}, "range_in_decades": 6.2}, "250 °C": {"prefactor_THz": 130.0, "log10_of_the_rate_per_second": {"r²SCAN": 10.1, "HSE06": 8.6, "DD-PBE0": 8.5, "HISS": 5.9, "HSE06, relaxed": 8.7}, "range_in_decades": 4.3}, "400 °C": {"prefactor_THz": 120.0, "log10_of_the_rate_per_second": {"r²SCAN": 10.8, "HSE06": 9.8, "DD-PBE0": 9.7, "HISS": 7.7, "HSE06, relaxed": 9.9}, "range_in_decades": 3.1}}, "notes": ["Its rates count the other saddles given too, while the barrier and the prefactor beside them are those of r²SCAN's highest alone. A height over it is from single points at both saddles, as the search left them, with spin tested only at a narrow gap. Relaxed HSE06 takes HSE06's."]}, {"hop": "the vacancy moves", "saddles_on_the_way": 5, "film's_change": {"furthest_move": "O by 2.58 Å", "move_over_0.5_Å": "6 O, 1 Zn and 3 In", "bonds_broken": "7 In–O, 1 Ga–O and 1 Zn–O", "bonds_made": "9 In–O and 1 Zn–O"}, "saddle": {"its_unstable_mode_moves_most": "O", "moving_O's_metals": "Zn at 1.90 Å (4 O), In at 2.08 Å (5 O), In at 2.33 Å (5 O)", "atoms_within_3.5_Å_of_the_moving_O_xyz": "O 0.00 0.00 0.00; Zn 0.06 1.90 0.12; In 1.70 -1.19 -0.09; In -1.55 -1.72 0.29; O -1.96 -0.44 1.76; O 0.20 -2.56 1.07; In -0.44 0.58 2.73; In -1.99 -0.01 -2.29; O 3.00 0.33 -0.71; O 0.38 2.50 -1.83; O -1.80 -1.98 -1.70; O -0.91 2.43 1.86; O 1.69 2.95 0.48", "imaginary_wavenumber_cm⁻¹": 95}, "end": {"metals_about_the_emptied_site": "In3Zn"}, "end_over_the_start_eV": {"r²SCAN": -0.34, "HSE06": -0.16, "DD-PBE0": -0.16, "HISS": -0.05, "HSE06, relaxed": -0.17}, "barrier_eV": {"r²SCAN": 0.4, "HSE06": 0.58, "DD-PBE0": 0.59, "HISS": 0.74, "HSE06, relaxed": 0.57}, "barrier's_range_across_methods": {"eV": 0.33, "percent_of_their_mean": 58}, "zero-point_change_eV": -0.08, "other_saddles_that_slow_it": [{"over_r²SCAN's_highest_eV": {"r²SCAN": -0.01, "HSE06": -0.05, "DD-PBE0": -0.05, "HISS": 0.02}, "imaginary_wavenumber_cm⁻¹": 119, "zero-point_change_eV": -0.07, "prefactor_THz": {"100 °C": 160.0, "250 °C": 130.0, "400 °C": 120.0}}, {"over_r²SCAN's_highest_eV": {"r²SCAN": -0.02, "HSE06": 0.02, "DD-PBE0": 0.03, "HISS": 0.17}, "imaginary_wavenumber_cm⁻¹": 65, "zero-point_change_eV": -0.11, "prefactor_THz": {"100 °C": 1000.0, "250 °C": 710.0, "400 °C": 600.0}}, {"over_r²SCAN's_highest_eV": {"r²SCAN": -0.09, "HSE06": 0.0, "DD-PBE0": 0.01, "HISS": 0.13}, "imaginary_wavenumber_cm⁻¹": 90, "zero-point_change_eV": -0.11, "prefactor_THz": {"100 °C": 1500.0, "250 °C": 1000.0, "400 °C": 850.0}}, {"over_r²SCAN's_highest_eV": {"r²SCAN": -0.22, "HSE06": -0.43, "DD-PBE0": -0.43, "HISS": -0.59}, "imaginary_wavenumber_cm⁻¹": 106, "zero-point_change_eV": 0.0, "prefactor_THz": {"100 °C": 3.9, "250 °C": 4.1, "400 °C": 4.1}}], "rates": {"100 °C": {"prefactor_THz": 1900.0, "log10_of_the_rate_per_second": {"r²SCAN": 8.8, "HSE06": 6.5, "DD-PBE0": 6.3, "HISS": 2.7, "HSE06, relaxed": 6.7}, "range_in_decades": 6.1}, "250 °C": {"prefactor_THz": 1500.0, "log10_of_the_rate_per_second": {"r²SCAN": 10.1, "HSE06": 8.6, "DD-PBE0": 8.5, "HISS": 5.9, "HSE06, relaxed": 8.8}, "range_in_decades": 4.2}, "400 °C": {"prefactor_THz": 1400.0, "log10_of_the_rate_per_second": {"r²SCAN": 10.8, "HSE06": 9.8, "DD-PBE0": 9.7, "HISS": 7.7, "HSE06, relaxed": 9.9}, "range_in_decades": 3.1}}, "notes": ["Its prefactor is unusually large, as the modes are much softer at the saddle. The harmonic rate may be too high.", "Its rates count the other saddles given too, while the barrier and the prefactor beside them are those of r²SCAN's highest alone. A height over it is from single points at both saddles, as the search left them, with spin tested only at a narrow gap. Relaxed HSE06 takes HSE06's."]}]}, {"charge": "0", "start": {"vacant_O_site_in_the_perfect_film": {"its_metals_(and_how_many_O_each_has)": "Zn at 1.96 Å (5 O), In at 2.09 Å (5 O), In at 2.14 Å (6 O), In at 2.20 Å (6 O)", "Bader_charge_e": -1.27, "electron's_potential_energy_over_the_mean_at_O_eV": -0.12}, "trapped_electrons": {"of_the_highest_filled_level": "In with 4 O has 17% (and gains 0.56 e), Zn with 4 O has 6% (and gains 0.14 e), In with 5 O has 5% (and gains 0.20 e)", "closest_of_those_metals": "In–Zn at 3.03 Å, against 3.26 in the perfect film"}}, "search": "12 relaxations at neighbouring places, 19 NEBs and 20 saddles", "ionising": "It can give electrons to the conduction band. In r²SCAN the lowest such way found has its top 0.04 eV over the start. That is only an upper bound, and has no rate, since the band lies well over its true edge at this k-point.", "hops": "None with a converged saddle and its electrons trapped all the way was found within about 3.5 eV, which doesn't show that there is none."}], "note_on_the_runs": "A run of rough relaxations has up to four, with the time of all and the steps of the longest.", "run_times": ["rough r²SCAN relaxations of a search, in our DFT code, 9 runs (173 atoms): 248 to 507 s each on 8 vCPUs (AMD EPYC).", "rough r²SCAN bands, with their saddles and descents, in our DFT code, 53 runs (173 atoms): 122 to 1,602 s each on 8 vCPUs (AMD EPYC, Intel Xeon).", "r²SCAN saddle search and single point, in our DFT code, 4 runs (173 atoms): 286 to 556 s each on 8 vCPUs (AMD EPYC).", "single points in HSE06, DD-PBE0, HISS, with the search for lower states, in our DFT code, 6 runs (173 atoms): 38 to 68 s each on one H200.", "HSE06 saddle search and single point, in our DFT code, 3 runs (173 atoms): 30 to 39 s each on one H200.", "r²SCAN relaxation and single point, in our DFT code, 3 runs (173 atoms): 232 to 293 s each on 8 vCPUs (AMD EPYC).", "HSE06 relaxation and single point, in our DFT code, 3 runs (173 atoms): 28 to 32 s each on one H200.", "the whole cell's rough r²SCAN force constants, by finite differences, in our DFT code, 4 runs (173 atoms): 194 to 228 s each on one H200.", "the whole cell's rough r²SCAN force constants, by finite differences, in our DFT code, 4 runs (173 atoms): 204 to 245 s each on one H100.", "single points in r²SCAN, HSE06, DD-PBE0, HISS, with the search for lower states, in our DFT code, 6 runs (173 atoms): 41 to 52 s each on one H100."]}